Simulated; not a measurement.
{"property": "nucleation of a metal on a surface: a small cluster, flat against heaped", "metal": "Pd", "atoms": 4, "substrate": "bare TiC(100)", "series": ["Pd clusters on bare TiC(100), by the number of atoms", "Clusters of 4 atoms on bare TiC(100), by the metal", "Clusters of 4 Pd atoms, by the substrate"], "slab": "The slab was cut from the bulk crystal, with 4 atomic layers. The lowest 2 are held at the bulk's places. Its cell has 104 atoms. ", "method": "Plane-wave PAW DFT, with a dipole correction, a 3×3 k-mesh and 0.15 eV of Gaussian smearing, from which the energies are extrapolated to none. r²SCAN+rVV10 (cutoff 450 eV) chose the structures. RPBE (420 eV) and PBEsol (420 eV) relaxed those again wherever they give a value, with no wider search. All are on r²SCAN+rVV10's lattice. In the DFT code each final energy had a search for lower electronic states with collinear spins, which doesn't try every magnetic order. There is no spin–orbit, zero-point or thermal term, and no vibrations were calculated. The free atom is in each method's lowest state, which needn't be the real atom's.", "search": "The learned potentials PET-MAD-S v1.6.0 and PET-OMat-S v1.0.0 (with D3) and a third one relaxed 450 random, grown and altered starts, and any that split or came within 4.3 Å of its periodic image was dropped. r²SCAN+rVV10 at 450 eV on a 2×2 k-mesh shifted off Γ began to relax 15 of their low structures, and went on with 2, of which 2 had the full settings. A potential also chose some of the relaxations' steps, but every structure here ends on DFT's own forces (at most 0.06 eV/Å, or 0.08 in the other relaxed methods).", "definitions": "A cluster is heaped if an atom sits on top of others, or stands over 1.2 Å above one and clearly further from the slab, so an upright one counts. Any other is called flat, and can be tilted, puckered or even three-dimensional. Either may be a saddle. One under which a bond of the slab has parted counts apart, as reacted. Reactions, alloying and defects weren't searched for. But for their difference, the energies are of the lower of flat and heaped, and a positive binding is a gain.", "known_errors": "This method missed our own marks against measurements. In r²SCAN+rVV10, dimers' binding on metals had a median error of 47% (0.09 eV; always guessing the measured median gives 34%), too strong in 6 of 14, with the right sign in 10 of 11 changes over 0.1 eV. Lone atoms' binding, nearly all on metals, had a median error of 26% (0.53 eV; always guessing the measured median gives 15%), too strong in 21 of 26, with the right sign in 48 of 62 changes over 0.1 eV. Whether the flat cluster of six is the lower gave the observed wetting in 50 of 59 pairs, and wrongly said 'wets' in 9 and 'does not wet' in 0, while guessing that metals alone are wetted gets 50. No nitride, silica or passivated face was among these. A search of twice the effort from another seed, on 25 random pairs of this sort, ended over 0.1 eV lower for 8 of 129 structures and as much higher for 1 (by at most 1.2 eV, or 11% of that one's binding against free atoms). It found 6 forms that the first hadn't, and missed 3. With a denser mesh (and a metal one layer thicker) or a wider sheet, the binding per atom of 12 clusters of four against free atoms moved by at most 0.09 eV (2%). Heaped less flat moved by at most 0.11 eV (10% of its mean size), but for one case whose new search missed the lowest heap, by 2.0 eV.", "doubts": ["Bulk Pd is magnetic in r²SCAN+rVV10 and RPBE, which the real metal isn't."], "energies_eV": {"heaped less flat, for the whole cluster (positive if flat is lower)": {"r²SCAN+rVV10": 1.21, "RPBE": 0.91, "PBEsol": 1.13}, "binding per atom, against lone adatoms": {"r²SCAN+rVV10": 0.39, "RPBE": 0.28, "PBEsol": 0.43}, "binding of the last atom, against a lone adatom": {"r²SCAN+rVV10": 0.66, "RPBE": 0.44, "PBEsol": 0.72}, "energy per atom over the bulk metal": {"r²SCAN+rVV10": 0.52, "RPBE": 0.26, "PBEsol": 0.43}, "binding per atom, against free atoms": {"r²SCAN+rVV10": 3.92, "RPBE": 2.83, "PBEsol": 4.01}, "binding against two clusters, of 2 and 2 atoms": {"r²SCAN+rVV10": 0.72, "RPBE": 0.48, "PBEsol": 0.77}}, "agreement_on_the_sign": {"heaped less flat, for the whole cluster (positive if flat is lower)": "all 3 methods agree", "binding per atom, against lone adatoms": "all 3 methods agree"}, "structures_in_r²SCAN+rVV10": {"surface_cell_ang": [[11.02, 0.0], [0.0, 11.02]], "flat": {"shape": "planar", "raised_atoms": 0, "distances_between_neighbours_ang": [2.79, 2.79, 2.79, 2.79], "each_atom's_nearest_in_the_slab_ang": ["C 1.97", "C 1.97", "C 1.97", "C 1.97"], "heights_over_the_clean_slab's_highest_atom_but_H_ang": [1.92, 1.92, 1.92, 1.92], "largest_move_of_a_slab_atom_but_H_ang": 0.06, "bader_charge_e": -0.71, "atoms'_Hirshfeld_moments_muB": [0.0, 0.0, 0.0, 0.0], "moment_of_the_cell_muB": 0.0, "work_function_eV": 3.83, "binding_within_the_cluster_lifted_off_and_frozen_eV": 5.34, "binding_of_that_frozen_cluster_to_the_slab_eV": 10.35, "distance_to_its_periodic_image_ang": 7.2, "atoms_from_its_middle_ang": ["Pd -1.94 -0.39 0.00", "Pd -0.38 1.92 0.00", "Pd 0.38 -1.92 0.00", "Pd 1.94 0.39 0.00"], "nearest_slab_atoms_ang": ["C -2.14 -0.43 -1.96", "C 2.14 0.43 -1.96", "C -0.43 2.14 -1.96", "C 0.43 -2.14 -1.96", "Ti 0.00 0.00 -2.01", "Ti -2.59 1.73 -2.01", "Ti 2.59 -1.73 -2.01", "Ti 1.73 2.59 -2.01", "Ti -1.73 -2.59 -2.01", "Ti 4.27 0.86 -2.02", "Ti -4.27 -0.86 -2.02", "Ti 0.86 -4.27 -2.02", "Ti -0.86 4.27 -2.02"]}, "heaped": {"shape": "three-dimensional", "raised_atoms": 1, "distances_between_neighbours_ang": [2.58, 2.58, 2.6, 2.76, 2.76], "each_atom's_nearest_in_the_slab_ang": ["C 1.98", "C 1.98", "C 1.97", "Ti 3.69"], "heights_over_the_clean_slab's_highest_atom_but_H_ang": [1.89, 1.89, 1.88, 3.63], "largest_move_of_a_slab_atom_but_H_ang": 0.09, "bader_charge_e": -0.73, "atoms'_Hirshfeld_moments_muB": [0.0, 0.0, 0.0, 0.0], "moment_of_the_cell_muB": 0.0, "work_function_eV": 4.58, "binding_within_the_cluster_lifted_off_and_frozen_eV": 6.83, "binding_of_that_frozen_cluster_to_the_slab_eV": 7.65, "distance_to_its_periodic_image_ang": 7.3, "atoms_from_its_middle_ang": ["Pd 1.96 -0.14 -0.43", "Pd -1.76 -0.88 -0.43", "Pd -0.29 1.45 -0.44", "Pd 0.09 -0.44 1.31"], "nearest_slab_atoms_ang": ["C -0.33 1.63 -2.40", "C -2.04 -0.99 -2.39", "C 2.27 -0.13 -2.39", "Ti 0.12 -0.59 -2.38", "Ti -2.47 1.18 -2.40", "Ti 1.83 2.04 -2.40", "Ti 2.67 -2.27 -2.42", "Ti -1.59 -3.12 -2.42", "Ti -0.75 3.73 -2.43", "Ti -4.15 -1.41 -2.42", "Ti 4.37 0.31 -2.42"]}}, "lone_adatom": {"binding_against_the_free_atom_eV": {"r²SCAN+rVV10": 3.53, "RPBE": 2.55, "PBEsol": 3.59}, "in_r²SCAN+rVV10": {"each_atom's_nearest_in_the_slab_ang": ["C 1.95"], "heights_over_the_clean_slab's_highest_atom_but_H_ang": [1.88], "largest_move_of_a_slab_atom_but_H_ang": 0.07, "bader_charge_e": -0.19, "atoms'_Hirshfeld_moments_muB": [0.0], "moment_of_the_cell_muB": 0.0, "work_function_eV": 4.16}}, "free_atom's_unpaired_electrons": {"r²SCAN+rVV10": 0.0, "RPBE": 0.0, "PBEsol": 0.0}, "bulk_metal_cohesive_energy_eV": {"r²SCAN+rVV10": 4.44, "RPBE": 3.09, "PBEsol": 4.44}, "clean_slab_in_r²SCAN+rVV10": {"work_function_eV": 4.5}, "other_runs": "Those of the lone adatom, the clean slab and the other references are in this pair's record of two atoms, and each smaller cluster's in its own.", "run_times": ["relaxations with a learned potential, and not DFT, 5 runs (108 atoms): 1 to 14 s each on one shared H100.", "search for a cluster's structures on the learned potential PET-MAD-S v1.6.0 (108 atoms): 275 s on 8 vCPUs (Intel Xeon).", "search for a cluster's structures on the learned potential PET-OMat-S v1.0.0 (108 atoms): 259 s on 8 vCPUs (Intel Xeon).", "r²SCAN+rVV10 points of a first look at a cluster, in the DFT code, 6 runs (108 atoms): 10 to 12 s each on one H100.", "r²SCAN+rVV10 points of a first look at a cluster (first steps chosen on PET-MAD-S v1.6.0, corrected to them), in the DFT code, 5 runs (108 atoms): 18 to 30 s each on one H100.", "r²SCAN+rVV10 points of a first look at a cluster (first steps chosen on PET-OMat-S v1.0.0, corrected to them), in the DFT code, 4 runs (108 atoms): 17 to 23 s each on one H100.", "r²SCAN+rVV10 points that relax a cluster, with the search for lower states, in the DFT code (108 atoms): 36 s on one H100.", "r²SCAN+rVV10 points that relax a cluster, with the search for lower states (first steps chosen on PET-MAD-S v1.6.0, corrected to them), in the DFT code (108 atoms): 59 s on one H100.", "RPBE points that relax a cluster, with the search for lower states, in the DFT code (108 atoms): 23 s on one H100.", "PBEsol points that relax a cluster, with the search for lower states, in the DFT code (108 atoms): 24 s on one H100.", "r²SCAN+rVV10 single points of a cluster lifted off its slab, with the search for lower states, in the DFT code, 2 runs (4 atoms): 13 to 16 s each on one H100.", "RPBE points that relax a cluster, with the search for lower states (first steps chosen on PET-MAD-S v1.6.0, corrected to them), in the DFT code (108 atoms): 36 s on one H100.", "PBEsol points that relax a cluster, with the search for lower states (first steps chosen on PET-MAD-S v1.6.0, corrected to them), in the DFT code (108 atoms): 33 s on one H100."]}